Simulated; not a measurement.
{"formula": "Sn2SiSe4", "space_group": "P2_1/c", "property": "band gap", "method": {"name": "HSE06, without phonons or spin–orbit coupling, but for the values that name the coupling", "program": "dft", "known_error": "In our tests on 150 semiconductors to which it gave 1 to 4 eV, HSE06 missed the measured gap by 0.3 eV on average, and was up to about 1 eV too narrow in ionic ones."}, "notes": ["HSE06's band edges were sought on its k-mesh, at points where the ground state's bands lie at or near their edges, and where its own levels pointed to a narrower gap. So a place that symmetry doesn't fix is usually taken from those bands, and is only rough.", "The change that spin–orbit coupling makes to the gap is from HSE06 made self-consistent with it.", "Coordinates of k are in the reciprocal axes of the conventional cell."], "values": {"band_gap_eV": 1.81, "gap_type": "indirect", "valence_top_at": "Γ", "conduction_bottom_at": "near k = (0.25, 0, −0.44)", "least_direct_gap_eV": 1.85, "least_direct_gap_at": "Γ", "band_gap_with_spin_orbit_eV": 1.78, "least_direct_gap_with_spin_orbit_eV": 1.82}, "structure": {"cell": {"a": 8.641, "b": 7.199, "c": 13.402, "beta": 108.8}, "sites": [["Sn", "4e", 0.0608, 0.1316, 0.3652], ["Sn", "4e", 0.4446, 0.6411, 0.1268], ["Si", "4e", 0.2946, 0.7466, 0.85], ["Se", "4e", 0.1369, 0.7221, 0.9581], ["Se", "4e", 0.2241, -0.0068, 0.2339], ["Se", "4e", 0.2408, 0.4844, 0.2572], ["Se", "4e", 0.4332, 0.2282, 0.5573]], "relaxed_in": "r²SCAN+rVV10", "starting_structure": "a guess, made by putting other elements into another crystal's structure, and relaxing or resizing it with learned potentials"}, "ground_state": {"method": "r²SCAN+rVV10", "program": "dft", "energy_above_hull_meV_per_atom": 4, "band_gap_eV": 1.49, "band_gap_with_spin_orbit_eV": 1.46, "magnetic_order": "none"}, "notes_on_the_results": {"notes": ["At their nearest, the two edges' k-points lie 0.24 Å⁻¹ apart."]}, "run_times": {"this_property": ["HSE06 single point with band energies, 2 runs (28 atoms): 17 s (9 k-points, bands at 1 k-point) and 59 s (18 k-points, bands at 8 k-points) on 32 vCPUs (AMD EPYC).", "HSE06+SOC single point with band energies (28 atoms, 9 k-points, bands at 1 k-point): 2.3 min on 32 vCPUs (AMD EPYC).", "Together these used 1.9 vCPU-hours."]}}